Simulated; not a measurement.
{"material": "Cmcm BaPdS₂(110) on I-42d AgAlSe₂(110)", "family": "junctions of semiconductors and insulators", "design": {"substrate": "AgAlSe2", "film": "BaPdS2", "fit": 1}, "method": "One abrupt interface between two stoichiometric slabs in vacuum, at 0 K, with the film strained to the substrate. Indices are on the axes of each space group's standard setting. Each crystal was relaxed beforehand in r²SCAN+rVV10 in VASP. The learned potential PET-MAD ranked its faces and endings, and with D3 chose the arrangement, and but for magnetic metals and some other magnets set the film's thinning and inner displacements and each slab's far face, which DFT holds as they are. r²SCAN+rVV10 in our DFT code (PAW, 480 eV, dipole correction) relaxed up to 6 Å on each side of the interface, and the same atoms of each slab alone, for up to three pairs of endings. The values are those of the pair with the highest work of separation less the cost of its two cuts, which is the potential's less what the bare slabs gain in DFT. Band edges are those of the unstrained bulk crystals in HSE06, plus any spin–orbit shift from r²SCAN in VASP, lined up by the atoms' potentials in each slab's middle, and followed to the interface along any field there.", "check_against_measurements": {"summary": "The valence offsets were compared with published measurements on 103 pairs, whatever face was measured, and the conduction offsets on 40, many of them derived from measured gaps. They were 0.91 and 0.93 eV off (root mean square). Half of the valence offsets were within 0.38 eV, but 19 missed by over 1 eV, and the worst by 3.9 eV. Sorted afterwards, those with a face that is said to be made neutral by a partly filled plane, or with a warning of a field, did no better than predicting no change, and those with a gap of over 6 eV were about 1.2 eV off. The work and the dipole are unchecked. About a fifth of the library was added after this comparison: most of its magnets, ordered alloys and semimetals, every crystal of over 24 atoms, and those with Pr, Nd or a noble gas.", "properties": {"valence offset": {"bar": "missed, with a mean error in a change of 0.92 eV, against a bar of 0.35 and 1.76 for predicting no change", "least_change_taken_as_resolved": "0.95 eV"}, "conduction offset": {"bar": "missed, with a mean error in a change of 0.70 eV, against a bar of 0.35 and 1.42 for predicting no change", "least_change_taken_as_resolved": "0.95 eV"}}}, "known_limit": "Our DFT code often warns that a k-mesh, which is shifted off Γ, lacks the crystal's symmetry. For 107 bulk crystals with that warning, the HSE06 gaps were within 0.1 eV of VASP's. Its effect on the slabs is untested.", "warnings": ["Nothing tests how far the two crystals would react in time, or whether this interface could be grown. Other faces, endings or oxygen contents can give very different values."], "caution": "Some of these results are doubtful; see the notes after them.", "substrate": {"formula": "AgAlSe2", "space_group": "I-42d", "lattice_lengths_A": [5.976, 5.976, 10.875], "face": "(110)", "cells_in_the_ending": 1, "outer_planes_before_relaxing": "AgAlSe, Se at 0.3 Å, AgAlSe at 2.2 Å, Se at 2.4 Å", "on_the_relaxed_bare_face": "each element's outermost atom lies at a depth of 0.0 Å for Se, 1.1 Å for Ag and 1.2 Å for Al", "hse06_gap_eV": 2.31, "r2scan_rvv10_gap_without_spin_orbit_coupling_eV": 1.78, "spin_orbit_coupling_included": true, "bare_ionisation_energy_eV": 6.37, "bare_electron_affinity_eV": 4.05}, "film": {"formula": "BaPdS2", "space_group": "Cmcm", "lattice_lengths_A": [6.777, 10.667, 5.605], "face": "(110)", "cells_in_the_ending": 1, "outer_planes_before_relaxing": "BaS, S at 1.2 Å, Pd₂ at 2.0 Å, S at 2.8 Å", "on_the_relaxed_bare_face": "each element's outermost atom lies at a depth of 0.0 Å for S, 0.2 Å for Ba and 1.9 Å for Pd", "note": "The lattice lengths are the unstrained crystal's, and the bare levels the strained film's.", "hse06_gap_eV": 1.2, "r2scan_rvv10_gap_without_spin_orbit_coupling_eV": 0.33, "spin_orbit_coupling_included": true, "bare_ionisation_energy_eV": 4.05, "bare_electron_affinity_eV": 2.84}, "fit": "4 cells of BaPdS₂(110) on 3 of AgAlSe₂(110), with [001] along [001], in 137.9 Å² and 236 atoms; the film is strained by +0.3% and −3.0% in the plane and +1.0% along its normal", "values": {"valence_offset_eV": 0.34, "conduction_offset_eV": -0.77, "work_of_separation_J_per_m2": 0.62, "shortest_distance_across_A": 2.31, "interface_dipole_eV": -1.98, "alignment": "straddling (type I), with the lower conduction edge in BaPdS₂ and the higher valence edge in BaPdS₂"}, "standard_errors": {}, "definitions": {"valence_offset_eV": "The film's valence edge less the substrate's.", "conduction_offset_eV": "The film's conduction edge less the substrate's.", "work_of_separation_J_per_m2": "The energy to part the interface into two relaxed slabs, with the film still strained.", "shortest_distance_across_A": "The shortest distance between an atom of the substrate and one of the film.", "interface_dipole_eV": "How far joining raises the film's levels against the substrate's, from where a common vacuum level puts them."}, "search": ["the learned potential PET-MAD, with D3's dispersion, relaxed 32 placings, and has a work of separation of 0.63 J/m² for this one", "AgAlSe₂ ends, before relaxing and in one cell of its face, in AgAlSe, Se at 0.3 Å, AgAlSe at 2.2 Å, Se at 2.4 Å", "BaPdS₂ ends, before relaxing and in one cell of its face, in BaS, S at 1.2 Å, Pd₂ at 2.0 Å, S at 2.8 Å"], "other_endings": [], "bonding": "shortest distance across 2.31 Å (S–Al, the film's atom first); contacts within 1.17 times their covalent radii and 0.7 Å of both atoms' shortest: S–Al 2.2 per nm² at 2.31–2.42 Å, S–Ag 1.5 per nm² at 2.71 Å, Ba–Se 6.5 per nm² at 3.22–3.77 Å, Ba–Ag 0.7 per nm² at 3.51 Å, Ba–Al 0.7 per nm² at 3.83 Å", "structure": {"cell_A": [[-8.587, 6.673, 0.0], [-3.486, -13.347, 0.0], [0.0, 0.0, 53.76]], "symbols": "Se Ag Al Se Se Ag Al Se Se Ag Al Se Se Ag Al Se Se Ag Al Se Se Ag Al Se Se Ag Al Se Se Ag Al Se Se Ag Al Se Se Ag Al Se Se Ag Al Se Se Ag Al Se Se Ag Al Se Se Ag Al Se Se Ag Al Se Se Ag Al Se Se Ag Al Se Se Ag Al Se Se Ag Al Se Se Ag Al Se Se Ag Al Se Se Ag Al Se Se Ag Al Se Se Ag Al Se Se Ag Al Se Se Ag Al Se Se Ag Al Se Ba S S Pd Pd S S Ba Ba S S Pd Pd S S Ba Ba S S Pd Pd S S Ba Ba S S Pd Pd S S Ba Ba S S Pd Pd S S Ba Ba S S Pd Pd S S Ba Ba S S Pd Pd S S Ba Ba S S Pd Pd S S Ba Ba S S Pd Pd S S Ba Ba S S Pd Pd S S Ba Ba S S Pd Pd S S Ba Ba S S Pd Pd S S Ba Ba S S Pd Pd S S Ba Ba S S Pd Pd S S Ba Ba S S Pd Pd S S Ba Ba S S Pd Pd S S Ba", "substrate_atoms": 108, "positions_from_the_learned_potential_A": [[-4.87, -4.01, 6.55], [-5.47, -6.24, 7.66], [-3.1, -3.14, 7.7], [-2.58, -0.88, 7.22], [-1.5, -4.22, 9.09], [-5.71, -3.47, 8.96], [-1.76, -6.6, 9.21], [-5.7, -0.79, 9.43], [-2.29, -0.69, 11.18], [-2.6, -3.33, 11.33], [-5.2, -6.68, 11.34], [-5.07, -4.29, 11.45], [-5.91, -0.96, 13.28], [-1.74, -6.67, 13.44], [-6.04, -3.34, 13.44], [-1.43, -4.05, 13.59], [-4.87, -4.05, 15.4], [-5.19, -6.67, 15.55], [-2.59, -3.34, 15.55], [-2.46, -0.96, 15.71], [-1.61, -4.29, 17.51], [-6.04, -3.34, 17.66], [-1.74, -6.67, 17.66], [-5.72, -0.71, 17.82], [-2.31, -0.7, 19.67], [-2.43, -3.33, 19.86], [-5.2, -6.62, 19.72], [-4.94, -4.25, 19.84], [-5.84, -0.87, 21.76], [-10.13, -0.28, 21.79], [-5.98, -3.25, 21.75], [-1.38, -4.3, 22.07], [-5.02, -3.99, 23.78], [-5.71, -6.45, 23.11], [-2.68, -3.52, 23.97], [-2.29, -1.2, 24.12], [-6.57, 2.67, 6.55], [-7.17, 0.43, 7.66], [-4.8, 3.53, 7.7], [-7.77, -7.55, 7.22], [-3.2, 2.46, 9.09], [-7.41, 3.2, 8.96], [-3.46, 0.07, 9.21], [-10.88, -7.46, 9.43], [-7.48, -7.37, 11.18], [-7.79, -10.0, 11.33], [-6.9, -0.01, 11.34], [-6.77, 2.38, 11.45], [-7.61, 5.72, 13.28], [-3.44, 0.0, 13.44], [-7.74, 3.34, 13.44], [-6.61, -10.72, 13.59], [-6.57, 2.62, 15.4], [-6.89, 0.0, 15.55], [-7.78, -10.01, 15.55], [-7.65, -7.63, 15.71], [-3.31, 2.38, 17.51], [-7.74, 3.34, 17.66], [-3.44, 0.0, 17.66], [-10.9, -7.39, 17.82], [-7.42, -7.48, 19.56], [-4.14, 3.17, 19.97], [-6.82, 0.04, 19.78], [-6.72, 2.41, 19.93], [-7.6, 5.66, 21.77], [-3.3, 0.13, 22.05], [-7.72, 3.25, 21.94], [-6.81, -10.6, 22.46], [-6.59, 2.68, 24.0], [-7.05, 0.04, 24.0], [-7.96, -9.43, 24.77], [-7.78, -7.14, 24.37], [-3.17, -10.68, 6.55], [-3.77, -12.91, 7.66], [-9.98, -3.14, 7.7], [-9.47, -0.88, 7.22], [-8.39, -4.22, 9.09], [-4.01, -10.14, 8.96], [-8.65, -6.6, 9.21], [-4.0, -7.46, 9.43], [-9.18, -0.69, 11.18], [-9.49, -3.33, 11.33], [-0.01, -0.01, 11.34], [-3.37, -10.96, 11.45], [-4.21, -7.63, 13.28], [-8.63, -6.67, 13.44], [-4.34, -10.01, 13.44], [-8.31, -4.05, 13.59], [-3.17, -10.72, 15.4], [-3.49, -13.35, 15.55], [-9.48, -3.34, 15.55], [-9.35, -0.96, 15.71], [-8.5, -4.29, 17.51], [-4.34, -10.01, 17.66], [-8.63, -6.67, 17.66], [-4.02, -7.39, 17.82], [-9.05, -0.8, 19.5], [-9.61, -3.4, 19.82], [-0.02, -0.06, 19.8], [-3.48, -11.01, 19.96], [-4.14, -7.7, 21.57], [-8.5, -7.05, 21.88], [-4.58, -10.06, 21.91], [-8.19, -4.24, 21.91], [-3.14, -10.47, 23.76], [-12.0, -6.44, 23.98], [-9.84, -2.78, 22.72], [-9.42, -1.05, 24.16], [-7.85, 0.95, 47.01], [-5.87, 3.49, 47.21], [-10.3, -6.64, 46.12], [-6.85, 4.45, 45.3], [-0.4, -0.56, 45.31], [-6.85, 2.24, 44.45], [-7.86, 5.37, 43.33], [-1.25, -3.85, 43.22], [-6.01, 3.31, 41.52], [-7.98, 0.78, 41.43], [-9.02, 3.86, 40.29], [-9.03, 1.64, 39.5], [-2.59, -3.36, 39.5], [-8.65, -8.92, 38.7], [-1.5, -4.18, 37.56], [-8.17, 4.98, 37.47], [-8.25, 0.43, 35.74], [-6.33, 2.91, 35.65], [-10.85, -7.36, 34.51], [-7.38, 3.77, 33.72], [-0.94, -1.24, 33.72], [-7.4, 1.55, 32.92], [-8.44, 4.62, 31.78], [-1.82, -4.58, 31.69], [-6.56, 2.56, 29.96], [-8.16, -8.29, 29.84], [-0.98, -3.51, 28.78], [-9.6, 0.95, 27.96], [-3.13, -4.05, 27.87], [-5.56, 3.76, 26.94], [-2.06, -4.73, 25.85], [-8.57, 4.38, 26.19], [-7.44, -7.39, 47.01], [-5.47, -4.85, 47.21], [-6.42, -1.64, 46.12], [-6.45, -3.89, 45.3], [-8.59, -2.23, 45.31], [-6.44, -6.1, 44.45], [-7.45, -2.98, 43.33], [-9.43, -5.52, 43.22], [-5.61, -5.03, 41.52], [-7.57, -7.56, 41.43], [-8.61, -4.48, 40.29], [-8.63, -6.7, 39.5], [-10.78, -5.03, 39.5], [-4.76, -3.92, 38.7], [-9.69, -5.85, 37.56], [-7.76, -3.37, 37.47], [-7.84, -7.91, 35.74], [-5.92, -5.43, 35.65], [-6.96, -2.35, 34.51], [-6.98, -4.57, 33.72], [-9.12, -2.9, 33.72], [-7.0, -6.8, 32.92], [-8.03, -3.72, 31.78], [-10.0, -6.24, 31.69], [-6.17, -5.79, 29.97], [-4.22, -3.33, 29.87], [-9.14, -5.16, 28.73], [-9.19, -7.37, 27.86], [-11.37, -5.73, 28.05], [-5.29, -4.69, 27.19], [-10.35, -6.35, 26.07], [-8.12, -4.07, 25.91], [-3.55, -2.38, 47.01], [-1.58, 0.15, 47.21], [-6.01, -9.98, 46.12], [-2.56, 1.12, 45.3], [-4.7, 2.78, 45.31], [-2.55, -1.1, 44.45], [-3.56, 2.03, 43.33], [-5.54, -0.52, 43.22], [-1.72, -0.03, 41.52], [-3.68, -2.55, 41.43], [-4.72, 0.53, 40.29], [-4.74, -1.7, 39.5], [-6.89, -0.03, 39.5], [-4.35, -12.26, 38.7], [-5.8, -0.84, 37.56], [-3.87, 1.64, 37.47], [-3.96, -2.9, 35.74], [-2.03, -0.43, 35.65], [-6.56, -10.7, 34.51], [-3.09, 0.43, 33.72], [-5.23, 2.1, 33.72], [-3.11, -1.79, 32.92], [-4.14, 1.29, 31.78], [-6.11, -1.24, 31.69], [-2.29, -0.77, 30.04], [-3.93, -11.58, 29.98], [-5.27, -0.18, 28.76], [-5.3, -2.42, 27.94], [-7.46, -0.74, 28.0], [-1.41, 0.32, 27.27], [-6.4, -1.51, 26.07], [-4.15, 0.63, 26.0], [-3.15, -10.73, 47.01], [-9.76, -1.51, 47.21], [-2.12, -4.97, 46.12], [-2.15, -7.22, 45.3], [-4.29, -5.57, 45.31], [-10.74, -2.77, 44.45], [-3.16, -6.31, 43.33], [-5.14, -8.86, 43.22], [-9.9, -1.69, 41.52], [-3.28, -10.89, 41.43], [-4.32, -7.82, 40.29], [-4.34, -10.04, 39.5], [-6.48, -8.37, 39.5], [-9.05, -0.58, 38.7], [-5.39, -9.18, 37.56], [-3.47, -6.7, 37.47], [-3.55, -11.25, 35.74], [-10.22, -2.09, 35.65], [-2.67, -5.69, 34.51], [-2.68, -7.91, 33.72], [-4.83, -6.24, 33.72], [-2.7, -10.13, 32.92], [-3.74, -7.06, 31.78], [-5.71, -9.58, 31.69], [-10.48, -2.44, 30.03], [-8.6, 0.11, 29.91], [-4.82, -8.52, 28.67], [-4.97, -10.8, 27.99], [-7.0, -9.03, 27.89], [-9.64, -1.32, 27.31], [-5.96, -9.9, 25.94], [-3.82, -7.41, 25.87]], "relaxed_positions_A": [[-4.87, -4.01, 6.55], [-5.47, -6.24, 7.66], [-3.1, -3.14, 7.7], [-2.58, -0.88, 7.22], [-1.5, -4.22, 9.09], [-5.71, -3.47, 8.96], [-1.76, -6.6, 9.21], [-5.7, -0.79, 9.43], [-2.29, -0.69, 11.18], [-2.6, -3.33, 11.33], [-5.2, -6.68, 11.34], [-5.07, -4.29, 11.45], [-5.91, -0.96, 13.28], [-1.74, -6.67, 13.44], [-6.04, -3.34, 13.44], [-1.43, -4.05, 13.59], [-4.87, -4.05, 15.4], [-5.19, -6.67, 15.55], [-2.59, -3.34, 15.55], [-2.46, -0.96, 15.71], [-1.61, -4.29, 17.51], [-6.04, -3.34, 17.66], [-1.74, -6.67, 17.66], [-5.72, -0.71, 17.82], [-2.31, -0.7, 19.67], [-2.43, -3.33, 19.87], [-5.19, -6.63, 19.73], [-4.95, -4.26, 19.85], [-5.83, -0.87, 21.75], [-10.1, -0.27, 21.82], [-5.98, -3.25, 21.75], [-1.38, -4.29, 22.07], [-5.04, -4.01, 23.78], [-5.75, -6.46, 23.09], [-2.7, -3.53, 23.97], [-2.29, -1.21, 24.12], [-6.57, 2.67, 6.55], [-7.17, 0.43, 7.66], [-4.8, 3.53, 7.7], [-7.77, -7.55, 7.22], [-3.2, 2.46, 9.09], [-7.41, 3.2, 8.96], [-3.46, 0.07, 9.21], [-10.88, -7.46, 9.43], [-7.48, -7.37, 11.18], [-7.79, -10.0, 11.33], [-6.9, -0.01, 11.34], [-6.77, 2.38, 11.45], [-7.61, 5.72, 13.28], [-3.44, 0.0, 13.44], [-7.74, 3.34, 13.44], [-6.61, -10.72, 13.59], [-6.57, 2.62, 15.4], [-6.89, 0.0, 15.55], [-7.78, -10.01, 15.55], [-7.65, -7.63, 15.71], [-3.31, 2.38, 17.51], [-7.74, 3.34, 17.66], [-3.44, 0.0, 17.66], [-10.9, -7.39, 17.82], [-7.41, -7.47, 19.56], [-4.14, 3.16, 19.99], [-6.83, 0.04, 19.78], [-6.73, 2.41, 19.93], [-7.6, 5.65, 21.77], [-3.28, 0.14, 22.04], [-7.71, 3.24, 21.95], [-6.81, -10.59, 22.46], [-6.58, 2.67, 24.0], [-7.08, 0.03, 23.96], [-7.98, -9.42, 24.79], [-7.8, -7.12, 24.39], [-3.17, -10.68, 6.55], [-3.77, -12.91, 7.66], [-9.98, -3.14, 7.7], [-9.47, -0.88, 7.22], [-8.39, -4.22, 9.09], [-4.01, -10.14, 8.96], [-8.65, -6.6, 9.21], [-4.0, -7.46, 9.43], [-9.18, -0.69, 11.18], [-9.49, -3.33, 11.33], [-0.01, -0.01, 11.34], [-3.37, -10.96, 11.45], [-4.21, -7.63, 13.28], [-8.63, -6.67, 13.44], [-4.34, -10.01, 13.44], [-8.31, -4.05, 13.59], [-3.17, -10.72, 15.4], [-3.49, -13.35, 15.55], [-9.48, -3.34, 15.55], [-9.35, -0.96, 15.71], [-8.5, -4.29, 17.51], [-4.34, -10.01, 17.66], [-8.63, -6.67, 17.66], [-4.02, -7.39, 17.82], [-9.06, -0.81, 19.51], [-9.62, -3.43, 19.8], [-0.01, -0.06, 19.8], [-3.49, -11.01, 19.98], [-4.13, -7.69, 21.58], [-8.49, -7.07, 21.89], [-4.58, -10.06, 21.94], [-8.21, -4.22, 21.92], [-3.14, -10.47, 23.81], [-12.03, -6.42, 23.93], [-9.85, -2.76, 22.77], [-9.45, -1.01, 24.2], [-7.82, 0.98, 47.03], [-5.85, 3.52, 47.23], [-10.28, -6.61, 46.14], [-6.83, 4.48, 45.32], [-0.38, -0.53, 45.32], [-6.82, 2.27, 44.46], [-7.84, 5.4, 43.35], [-1.23, -3.82, 43.24], [-5.99, 3.34, 41.54], [-7.96, 0.82, 41.45], [-9.0, 3.89, 40.31], [-9.01, 1.67, 39.51], [-2.57, -3.33, 39.51], [-8.62, -8.89, 38.71], [-1.48, -4.15, 37.58], [-8.14, 5.01, 37.49], [-8.23, 0.46, 35.76], [-6.3, 2.94, 35.67], [-10.83, -7.33, 34.53], [-7.36, 3.8, 33.73], [-0.92, -1.21, 33.73], [-7.38, 1.58, 32.93], [-8.41, 4.65, 31.8], [-1.79, -4.54, 31.71], [-6.54, 2.58, 29.95], [-8.15, -8.26, 29.82], [-0.99, -3.52, 28.78], [-9.61, 0.94, 28.01], [-3.13, -4.03, 27.86], [-5.55, 3.74, 26.95], [-2.07, -4.73, 25.84], [-8.58, 4.35, 26.19], [-7.42, -7.36, 47.03], [-5.45, -4.82, 47.23], [-6.39, -1.61, 46.14], [-6.42, -3.86, 45.32], [-8.56, -2.2, 45.32], [-6.42, -6.07, 44.46], [-7.43, -2.94, 43.35], [-9.41, -5.49, 43.24], [-5.59, -5.0, 41.54], [-7.55, -7.53, 41.45], [-8.59, -4.45, 40.31], [-8.61, -6.67, 39.51], [-10.75, -5.0, 39.51], [-4.74, -3.89, 38.71], [-9.66, -5.82, 37.58], [-7.74, -3.33, 37.49], [-7.82, -7.88, 35.76], [-5.9, -5.4, 35.67], [-6.94, -2.32, 34.53], [-6.95, -4.54, 33.73], [-9.1, -2.87, 33.73], [-6.97, -6.76, 32.93], [-8.01, -3.69, 31.8], [-9.98, -6.21, 31.71], [-6.16, -5.76, 29.97], [-4.21, -3.31, 29.85], [-9.14, -5.17, 28.72], [-9.19, -7.37, 27.85], [-11.37, -5.74, 28.05], [-5.28, -4.69, 27.18], [-10.38, -6.37, 26.09], [-8.13, -4.08, 25.93], [-3.53, -2.35, 47.03], [-1.56, 0.18, 47.23], [-5.99, -9.95, 46.14], [-2.53, 1.15, 45.32], [-4.68, 2.81, 45.32], [-2.53, -1.07, 44.46], [-3.54, 2.06, 43.35], [-5.52, -0.49, 43.24], [-1.7, 0.0, 41.54], [-3.66, -2.52, 41.45], [-4.7, 0.56, 40.31], [-4.72, -1.66, 39.51], [-6.86, 0.0, 39.51], [-4.33, -12.23, 38.71], [-5.77, -0.81, 37.58], [-3.85, 1.67, 37.49], [-3.93, -2.87, 35.76], [-2.01, -0.4, 35.67], [-6.53, -10.66, 34.53], [-3.06, 0.46, 33.73], [-5.21, 2.13, 33.73], [-3.08, -1.76, 32.93], [-4.12, 1.32, 31.8], [-6.09, -1.21, 31.71], [-2.28, -0.75, 30.04], [-3.92, -11.56, 29.97], [-5.27, -0.19, 28.75], [-5.31, -2.43, 27.94], [-7.46, -0.74, 28.0], [-1.42, 0.33, 27.28], [-6.42, -1.53, 26.08], [-4.15, 0.63, 26.0], [-3.13, -10.69, 47.03], [-9.74, -1.48, 47.23], [-2.1, -4.94, 46.14], [-2.13, -7.19, 45.32], [-4.27, -5.54, 45.32], [-10.71, -2.74, 44.46], [-3.14, -6.28, 43.35], [-5.12, -8.83, 43.24], [-9.88, -1.66, 41.54], [-3.26, -10.86, 41.45], [-4.3, -7.79, 40.31], [-4.31, -10.01, 39.51], [-6.46, -8.34, 39.51], [-9.03, -0.55, 38.71], [-5.37, -9.15, 37.58], [-3.45, -6.67, 37.49], [-3.53, -11.22, 35.76], [-10.19, -2.06, 35.67], [-2.65, -5.66, 34.53], [-2.66, -7.88, 33.73], [-4.81, -6.21, 33.73], [-2.68, -10.1, 32.93], [-3.72, -7.03, 31.8], [-5.68, -9.55, 31.71], [-10.47, -2.42, 30.03], [-8.58, 0.12, 29.91], [-4.83, -8.52, 28.7], [-4.98, -10.8, 28.03], [-6.99, -9.02, 27.9], [-9.64, -1.31, 27.32], [-5.98, -9.89, 25.95], [-3.84, -7.41, 25.88]], "largest_force_eV_per_A": 0.054}, "notes_on_the_results": {"warnings": ["The joined cell has rearranged, moving an atom of Al in AgAlSe₂ by 1.4 Å, and another search could end elsewhere."]}, "run_times": ["structure search with the learned potential PET-MAD and D3 (236 atoms): 446 s on 16 vCPUs (AMD EPYC).", "r²SCAN+rVV10 potentials and edges of a bulk crystal in our DFT code, 2 runs (8 atoms): 6 to 9 s each on 16 vCPUs (AMD EPYC, Intel Xeon).", "HSE06 band edges of a bulk crystal in our DFT code, 2 runs (8 atoms): 9 to 12 s each on 16 vCPUs (AMD EPYC).", "r²SCAN+rVV10 relaxation of a slab in our DFT code, 3 runs (108 to 236 atoms): 164 to 719 s each on 16 vCPUs (AMD EPYC, Intel Xeon).", "r²SCAN+rVV10 single point of a slab in our DFT code, 3 runs (108 to 236 atoms): 106 to 403 s each on 16 vCPUs (Intel Xeon)."]}